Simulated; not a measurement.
{"series": "Thermal ALD on β-Mo₂N(001) from MoBr4", "what_changes": "the co-reactant", "about": "These values are gathered from the members' own records, and the series may have further members that aren't given here. A pair of members is compared in the methods that have both. The methods disagree on it if two put it in opposite orders, each by more than any stated margin, and it's otherwise too close to tell if one is within that margin. Signs are counted likewise. A percentage is null where the mean size is within the margin. Agreement between methods doesn't show that they're right.", "quantities": [{"quantity": "the width of the film's window of self-limited growth up to 400 °C, in K (25 for each temperature in it)", "methods_and_checks": ["Our own mean-field simulations of thermal ALD on one face of the film, every 25 °C from 50 to 650 °C, with rate constants from plane-wave DFT: rev-vdW-DF2's structures and vibrations, and each functional's single points. Doses are 10 Pa of the precursor for 2 s and 100 Pa of each co-reactant for 10 s. optB88-vdW is close kin to rev-vdW-DF2, and RPBE has no dispersion, which can give a molecule a false barrier to landing. The model has only the film's own surface and buries free carbon only where a quantity says so, so it can miss the decomposition that ends a real window. It assumes that by-products never return, so that an uphill cycle can run, that a dose of Si or B limits itself, and that just one layer of a compound film can react in a cycle, and mixes freely. It also assumes that H and a co-reactant's own species don't crowd the precursor's, though in DFT's layers they do. Many windows rest on that, so a note gives rev-vdW-DF2's value with shared crowding where it differs. Each cycle has its own list of steps, whose choice can change a carbon-bearing precursor's growth hundreds of times, and decide whether there is any. A full layer can jam, since a step's products need their whole size in it, which can give a false lack of growth. Growth can be very sensitive to those sizes: making one residue 7% smaller cut one cycle's a hundredfold, and giving fragments that differ only in H their own sizes, in place of one, moved some onsets by over 200 K, in several functionals alike. Growth counts as the film's where it's near its composition, the precursor doesn't go on depositing with its residues, and no one foreign solid stays favoured, with over one atom a nm² of its foreign elements on the face, through all the doses (in unlimited growth, the precursor's) of the last cycle, or of most of the last ones where they swing. One usually is after some dose, so a real film may be impure. Growth doesn't count as self-limited where a longer dose of the precursor, or of a co-reactant with Al or Zn, was found to raise the deposit steeply, to several layers. All four functionals put every checked deposition from a halide, a carbonyl or RuO4 too far uphill, by about half of its enthalpy's mean size, so a lack of growth, or etching, may be false even where they agree. This model missed our pass mark against published processes (70% of each outcome right, and temperatures within 50 K, better than guessing their median and 75% in order). So did an earlier version, whose cases guided its changes. It ran at its own doses, on flat faces, and is fitted to no case, but wasn't built blind to any. Growth counted, self-limited or not, at any temperature that the paper tried, unless one foreign solid stayed favoured. The figures are rev-vdW-DF2's. Its new cases are too few for a pass. Of 6 processes that grew the metal, it grew it in 3, but all of those are just old cases with one more dose. In 6 that grew an oxide or a nitride, it grew no metal, but nothing else either. For 7 precursors, its temperatures of decomposition were a mean 219 K from the published ones (42% of the absolute temperature; +162 K with its sign), or 120 K (23%; +40 K) if their carbon can become graphite, against 85 K for guessing their median. Many of the published ones are only upper bounds, and one is disputed. On the old cases, which are no test of the changes, it grew the metal in 19 of the 24 that did (RPBE in 4, and rev-vdW-DF2 in 2 if every adsorbate crowds every other), and wrongly in 3 of the 11 that didn't. It was off by 78 K (16%; +58 K) in 18 lowest reported temperatures of growth, against 47 K for guessing, and by 267 K (50%; +255 K) in 8 of decomposition, or 126 K (24%; +37 K) with graphite, against 86 K. Temperatures outside 50 to 650 °C count as those ends, and without graphite 9 of the 15 precursors didn't decompose below 650 °C. Most of the processes that grew the metal burn the ligands of Ru, Rh or Ir, and none confirms the model's growth from a chloride, or of a silicide or an aluminide. The model also missed our pass mark on published processes for Co, Cu, Ni, Pt, W and four nitrides, with no silicide or aluminide among them. They were listed beforehand, but the model was then changed after runs on closely related cycles, and a few weren't calculated. In rev-vdW-DF2 it grew the metal in 13 of 15 that did (7 if every adsorbate crowds every other, and 4 in RPBE), though two of those were only a Cu precursor's own decomposition. The count stayed at 13 until more of nitrogen's steps were added, which made it 14, but that came after these results had been seen, so the gain is no test. It grew the metal in just 2 of 12 more that had been set aside as poorer tests. It grew a conducting nitride in 2 of 10 that did, and only from 450 °C. Of 28 that gave an oxide, another nitride or nothing, it wrongly grew the conductor in 11 (4 with that crowding), and nothing in 14. With O₂ or O₃ as the only co-reactant, all 12 processes of Co, Cu, Ni and W really gave oxides, but it gave the metal in 7. It was off by a mean 122 K (23% of the absolute temperature; +89 K with its sign) in 11 lowest reported temperatures of growth, most of all on the nitrides, against 79 K for guessing their median. In 11 temperatures of decomposition, many only bounds and none on Cu or Ni, it was off by 264 K (51%; +264 K), or 135 K (26%; +84 K) with graphite, against 66 K. Those figures count as 650 °C the 2 that didn't grow below that, and the 7 that didn't decompose (1 with graphite)."], "members": [{"member": "(CH3)2NNH2", "note": "On a nitride the model has only some of the states through which a real cycle may run, and the metal has to lose its halogens and organic ligands before it joins the film. That can decide the outcome, so a lack of growth may be false. In rev-vdW-DF2 a deposit of another composition grows at 475 to 575 °C, which doesn't count as the film. At 475 °C the solids gain 1.0 N for each Mo. Any metal from the precursor by itself grows at this compound face's rates, though it would soon cover the face, so such growth may be false. Near or below the simulated amounts of C*, DFT's layers rebuild the face or react, so their saturation is unsure, and a real face may go on reacting.", "rev-vdW-DF2": 0.0, "r²SCAN+rVV10": 0.0, "optB88-vdW": 0.0, "RPBE": 0.0}, {"member": "(CH3)3CNH2", "note": "On a nitride the model has only some of the states through which a real cycle may run, and the metal has to lose its halogens and organic ligands before it joins the film. That can decide the outcome, so a lack of growth may be false. In rev-vdW-DF2 a deposit of another composition grows at 350 to 650 °C, which doesn't count as the film. At 350 °C the solids gain 0 N for each Mo. Any metal from the precursor by itself grows at this compound face's rates, though it would soon cover the face, so such growth may be false.", "rev-vdW-DF2": 0.0, "r²SCAN+rVV10": 0.0, "optB88-vdW": 0.0, "RPBE": 0.0}, {"member": "H2 and then NH3", "note": "On a nitride the model has only some of the states through which a real cycle may run, and the metal has to lose its halogens and organic ligands before it joins the film. That can decide the outcome, so a lack of growth may be false. In rev-vdW-DF2 a deposit of another composition grows at 325 to 650 °C, which doesn't count as the film. At 325 °C the solids gain 1.0 N for each Mo. Any metal from the precursor by itself grows at this compound face's rates, though it would soon cover the face, so such growth may be false. Growth counts as self-limited at 600 to 625 °C in r²SCAN+rVV10, though it's unlimited at a lower temperature. Only thresholds tell the two apart, so it may still rise in step with the dose. Near or below the simulated amounts of N*, DFT's layers rebuild the face or react, so their saturation is unsure, and a real face may go on reacting.", "rev-vdW-DF2": 0.0, "r²SCAN+rVV10": 0.0, "optB88-vdW": 0.0, "RPBE": 0.0}, {"member": "N2H4", "note": "On a nitride the model has only some of the states through which a real cycle may run, and the metal has to lose its halogens and organic ligands before it joins the film. That can decide the outcome, so a lack of growth may be false. In rev-vdW-DF2 a deposit of another composition grows at 375 to 650 °C, which doesn't count as the film. At 375 °C the solids gain 1.0 N for each Mo. Any metal from the precursor by itself grows at this compound face's rates, though it would soon cover the face, so such growth may be false. MoBr3 leaves as fast as its vapour pressure in the model allows at 400 °C in r²SCAN+rVV10. That rate is an upper bound, and the pressure can be several powers of ten off, so any etching, onset or end of growth there is unsure. Growth counts as self-limited at 600 to 625 °C in r²SCAN+rVV10, though it's unlimited at a lower temperature. Only thresholds tell the two apart, so it may still rise in step with the dose. Near or below the simulated amounts of N*, DFT's layers rebuild the face or react, so their saturation is unsure, and a real face may go on reacting.", "rev-vdW-DF2": 0.0, "r²SCAN+rVV10": 0.0, "optB88-vdW": 0.0, "RPBE": 0.0}, {"member": "NH3", "note": "On a nitride the model has only some of the states through which a real cycle may run, and the metal has to lose its halogens and organic ligands before it joins the film. That can decide the outcome, so a lack of growth may be false. In rev-vdW-DF2 a deposit of another composition grows at 375 to 650 °C, which doesn't count as the film. At 375 °C the solids gain 1.0 N for each Mo. Any metal from the precursor by itself grows at this compound face's rates, though it would soon cover the face, so such growth may be false. MoBr3 leaves as fast as its vapour pressure in the model allows at 400 °C in r²SCAN+rVV10. That rate is an upper bound, and the pressure can be several powers of ten off, so any etching, onset or end of growth there is unsure. Growth counts as self-limited at 600 to 625 °C in r²SCAN+rVV10, though it's unlimited at a lower temperature. Only thresholds tell the two apart, so it may still rise in step with the dose. Near or below the simulated amounts of N*, DFT's layers rebuild the face or react, so their saturation is unsure, and a real face may go on reacting.", "rev-vdW-DF2": 0.0, "r²SCAN+rVV10": 0.0, "optB88-vdW": 0.0, "RPBE": 0.0}, {"member": "NH3 and then H2", "note": "On a nitride the model has only some of the states through which a real cycle may run, and the metal has to lose its halogens and organic ligands before it joins the film. That can decide the outcome, so a lack of growth may be false. In rev-vdW-DF2 a deposit of another composition grows at 325 to 650 °C, which doesn't count as the film. At 325 °C the solids gain 1.0 N for each Mo. Any metal from the precursor by itself grows at this compound face's rates, though it would soon cover the face, so such growth may be false. MoBr3 leaves as fast as its vapour pressure in the model allows at 400 °C in r²SCAN+rVV10. That rate is an upper bound, and the pressure can be several powers of ten off, so any etching, onset or end of growth there is unsure. Growth counts as self-limited at 600 to 625 °C in r²SCAN+rVV10, though it's unlimited at a lower temperature. Only thresholds tell the two apart, so it may still rise in step with the dose. Near or below the simulated amounts of N*, DFT's layers rebuild the face or react, so their saturation is unsure, and a real face may go on reacting.", "rev-vdW-DF2": 0.0, "r²SCAN+rVV10": 0.0, "optB88-vdW": 0.0, "RPBE": 0.0}], "agreement": {"margin": 25.0, "all methods but RPBE": {"on_each_member's_sign": {"agree": 0, "disagree": 0, "too_close_to_tell": 6}, "on_each_pair's_order": {"agree": 0, "disagree": 0, "too_close_to_tell": 15}}, "all methods": {"on_each_member's_sign": {"agree": 0, "disagree": 0, "too_close_to_tell": 6}, "on_each_pair's_order": {"agree": 0, "disagree": 0, "too_close_to_tell": 15}}, "r²SCAN+rVV10 against rev-vdW-DF2": {"on_each_member's_sign": {"agree": 0, "disagree": 0, "too_close_to_tell": 6}, "on_each_pair's_order": {"agree": 0, "disagree": 0, "too_close_to_tell": 15}, "mean_difference": 0.0, "mean_absolute_difference_as_percent_of_the_mean_size": null, "mean_absolute_difference_in_changes_between_members_as_percent_of_their_mean_size": null}, "optB88-vdW against rev-vdW-DF2": {"on_each_member's_sign": {"agree": 0, "disagree": 0, "too_close_to_tell": 6}, "on_each_pair's_order": {"agree": 0, "disagree": 0, "too_close_to_tell": 15}, "mean_difference": 0.0, "mean_absolute_difference_as_percent_of_the_mean_size": null, "mean_absolute_difference_in_changes_between_members_as_percent_of_their_mean_size": null}, "RPBE against rev-vdW-DF2": {"on_each_member's_sign": {"agree": 0, "disagree": 0, "too_close_to_tell": 6}, "on_each_pair's_order": {"agree": 0, "disagree": 0, "too_close_to_tell": 15}, "mean_difference": 0.0, "mean_absolute_difference_as_percent_of_the_mean_size": null, "mean_absolute_difference_in_changes_between_members_as_percent_of_their_mean_size": null}}}]}